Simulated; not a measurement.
{"formula": "Mn4GeSe8", "space_group": "F-43m", "property": "orbital make-up of the electronic states", "method": {"name": "r²SCAN, with Löwdin's projections of the states", "program": "our DFT code", "known_error": "In our tests on 61 crystals, our DFT code and VASP agreed within 0.05 eV on a centre and 1 point on a share nine times in ten, but another choice of orbitals often changes a share by 10 to 60% of itself, and typically moves a centre by 0.1 eV, or by 0.3 for an early metal's d and 0.7 for a metal's p."}, "notes": ["Our DFT code projects the states on free atoms' orbitals, made orthogonal by Löwdin's method, and our own script averages over energy, so counts and shares are approximate.", "A shell's centre is the mean energy of the middle 80% of its filled states, over all its element's atoms, and its marks are the means around their 10% and 90% points. Its count includes its share of the bonds, so a formally empty shell has one too.", "Energies are from the Fermi level, and states are counted down to −12 eV, or −17 for Ge 4s, Ge 4p and Se 4p. A shell may have gaps between its marks, so its centre is a mean and needn't be a level. Weight in a distant band can pull a mark far out, and the centre too.", "Densities of states are of both spins, and are converged to about 5%, except beside narrow peaks and in dips. Those at the Fermi level are averaged over about 0.1 eV, so beside a steep edge they take in its tail.", "The rest of the states lies in shells that aren't named, such as most elements' outer s, or in no orbital, as between the atoms. Most metals' empty p shells aren't projected on, so their neighbours' counts and shares take in part of that weight.", "These states are calculated without spin–orbit coupling, which would split Se 4p.", "The remaining notes are on the crystal's structure and ground state.", "Without a U, r²SCAN can turn an insulating sulfide or selenide with moments into a metal, as r²SCAN did GaV₄S₈ in our tests, though most such metals had no gap in HSE06 either.", "r²SCAN can give a metal moments that are too large, or that the real one lacks, and can choose the wrong order."], "values": {"filled_shells": {"Mn 3d": {"electrons_per_atom": 5.3, "centre_eV": -3.67, "lower_mark_eV": -4.9, "upper_mark_eV": -1.9}, "Ge 4s": {"electrons_per_atom": 1.5, "centre_eV": -9.2, "lower_mark_eV": -14.6, "upper_mark_eV": -2.3}, "Ge 4p": {"electrons_per_atom": 2.1, "centre_eV": null, "lower_mark_eV": null, "upper_mark_eV": -2.1}, "Se 4p": {"electrons_per_atom": 4.6, "centre_eV": -3.38, "lower_mark_eV": -5.6, "upper_mark_eV": -1.2}}, "states_at_the_fermi_level_per_eV_per_atom": 0.35, "mean_states_per_eV_per_atom_in_ranges_from_the_fermi_level": {"−1.5 to 0 eV": 0.35, "−0.3 to 0 eV": 0.27, "0 to 0.3 eV": 0.53, "0 to 1.5 eV": 0.54}, "shares_at_the_fermi_level_percent": {"Se 4p": 63, "Mn 3d": 26, "Ge 4s": 4, "Ge 4p": 3, "the rest": 5}, "states_at_the_fermi_level_per_eV_per_atom_of_its_element": {"Mn 3d": 0.29, "Ge 4s": 0.17, "Ge 4p": 0.12, "Se 4p": 0.36}}, "structure": {"cell": {"a": 10.528}, "sites": [["Mn", "16e", 0.3841, 0.3841, 0.3841], ["Ge", "4a", 0, 0, 0], ["Se", "16e", 0.1359, 0.1359, 0.1359], ["Se", "16e", 0.6221, 0.6221, 0.6221]], "relaxed_in": "r²SCAN", "starting_structure": "a guess, made by putting other elements into another crystal's structure, and relaxing or resizing it with learned potentials"}, "ground_state": {"method": "r²SCAN", "program": "our DFT code", "energy_above_hull_meV_per_atom": 50, "magnetic_order": "ferromagnetic"}, "notes_on_the_results": {"notes": ["Part of Ge 4p lies far down, among the s bands, which pull its lower mark down to −13.9 eV, and can pull its centre too, which comes out at −5.85 eV, so neither is given as a value.", "Within 1.5 eV of the Fermi level the density of states, per eV and atom and averaged over about 0.1 eV, is highest (0.87) at the upper end of that range. Within 1.5 eV of the Fermi level it is lowest (0.19) at +0.85 eV."]}, "run_times": {"this_property": ["Our DFT code, r²SCAN single point with density of states (13 atoms, 6×6×6 k-mesh, 11×11×11 k-mesh for the density of states, spin-polarised): 70 s on 16 vCPUs (AMD EPYC)."]}}